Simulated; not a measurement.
{"material": "Pm-3m PbTiO₃(100) on Pnma SrZrO₃(010)", "family": "junctions of semiconductors and insulators", "design": {"substrate": "SrZrO3", "film": "PbTiO3 Pm-3m", "fit": 1}, "method": "One abrupt interface between two stoichiometric slabs in vacuum, at 0 K, with the film strained to the substrate. Indices are on the axes of each space group's standard setting. Each crystal was relaxed beforehand in r²SCAN+rVV10 in VASP. The learned potential PET-MAD ranked its faces and endings, and with D3 chose the arrangement, and but for magnetic metals and some other magnets set the film's thinning and inner displacements and each slab's far face, which DFT holds as they are. r²SCAN+rVV10 in our DFT code (PAW, 480 eV, dipole correction) relaxed up to 6 Å on each side of the interface, and the same atoms of each slab alone, for up to three pairs of endings. The values are those of the pair with the highest work of separation less the cost of its two cuts, which is the potential's less what the bare slabs gain in DFT. Band edges are those of the unstrained bulk crystals in HSE06, plus any spin–orbit shift from r²SCAN in VASP, lined up by the atoms' potentials in each slab's middle, and followed to the interface along any field there.", "check_against_measurements": {"summary": "The valence offsets were compared with published measurements on 103 pairs, whatever face was measured, and the conduction offsets on 40, many of them derived from measured gaps. They were 0.91 and 0.93 eV off (root mean square). Half of the valence offsets were within 0.38 eV, but 19 missed by over 1 eV, and the worst by 3.9 eV. Sorted afterwards, those with a face that is said to be made neutral by a partly filled plane, or with a warning of a field, did no better than predicting no change, and those with a gap of over 6 eV were about 1.2 eV off. The work and the dipole are unchecked. About a fifth of the library was added after this comparison: most of its magnets, ordered alloys and semimetals, every crystal of over 24 atoms, and those with Pr, Nd or a noble gas.", "properties": {"valence offset": {"bar": "missed, with a mean error in a change of 0.92 eV, against a bar of 0.35 and 1.76 for predicting no change", "least_change_taken_as_resolved": "0.95 eV"}, "conduction offset": {"bar": "missed, with a mean error in a change of 0.70 eV, against a bar of 0.35 and 1.42 for predicting no change", "least_change_taken_as_resolved": "0.95 eV"}}}, "warnings": ["Nothing tests how far the two crystals would react in time, or whether this interface could be grown. Other faces, endings or oxygen contents can give very different values."], "substrate": {"formula": "SrZrO3", "space_group": "Pnma", "lattice_lengths_A": [5.826, 8.203, 5.782], "face": "(010)", "cells_in_the_ending": 1, "outer_planes_before_relaxing": "Sr₂O₂, O₂ at 1.7 Å, Zr₂ at 2.1 Å, O₂ at 2.4 Å", "on_the_relaxed_bare_face": "each element's outermost atom lies at a depth of 0.0 Å for O, 0.2 Å for Sr and 2.0 Å for Zr", "hse06_gap_eV": 5.3, "r2scan_rvv10_gap_without_spin_orbit_coupling_eV": 4.28, "spin_orbit_coupling_included": true, "bare_ionisation_energy_eV": 5.27, "bare_electron_affinity_eV": -0.03}, "film": {"formula": "PbTiO3", "space_group": "Pm-3m", "lattice_lengths_A": [3.93, 3.93, 3.93], "face": "(100)", "cells_in_the_ending": 1, "outer_planes_before_relaxing": "TiO₂, PbO at 2.0 Å", "on_the_relaxed_bare_face": "each element's outermost atom lies at a depth of 0.0 Å for O, 0.2 Å for Ti and 1.8 Å for Pb", "note": "The lattice lengths are the unstrained crystal's, and the bare levels the strained film's.", "hse06_gap_eV": 2.71, "r2scan_rvv10_gap_without_spin_orbit_coupling_eV": 1.91, "spin_orbit_coupling_included": true, "bare_ionisation_energy_eV": 6.27, "bare_electron_affinity_eV": 3.56}, "fit": "2 cells of PbTiO₃(100) on 1 of SrZrO₃(010), with [01-1] along [001], in 33.7 Å² and 100 atoms; the film is strained by +4.8% and +4.0% in the plane and −2.8% along its normal", "values": {"valence_offset_eV": 1.11, "conduction_offset_eV": -1.49, "work_of_separation_J_per_m2": 3.04, "shortest_distance_across_A": 1.91, "interface_dipole_eV": 2.11, "alignment": "straddling (type I), with the lower conduction edge in PbTiO₃ and the higher valence edge in PbTiO₃"}, "standard_errors": {}, "definitions": {"valence_offset_eV": "The film's valence edge less the substrate's.", "conduction_offset_eV": "The film's conduction edge less the substrate's.", "work_of_separation_J_per_m2": "The energy to part the interface into two relaxed slabs, with the film still strained.", "shortest_distance_across_A": "The shortest distance between an atom of the substrate and one of the film.", "interface_dipole_eV": "How far joining raises the film's levels against the substrate's, from where a common vacuum level puts them."}, "search": ["the learned potential PET-MAD, with D3's dispersion, relaxed 32 placings of 4 pairs of endings, and has a work of separation of 3.10 J/m² for this one", "SrZrO₃ ends, before relaxing and in one cell of its face, in Sr₂O₂, O₂ at 1.7 Å, Zr₂ at 2.1 Å, O₂ at 2.4 Å", "PbTiO₃ ends, before relaxing and in one cell of its face, in TiO₂, PbO at 2.0 Å"], "other_endings": ["in the same DFT with SrZrO₃ ending in O₂, Zr₂ at 0.3 Å, O₂ at 0.6 Å, Sr₂O₂ at 2.4 Å, which ranks 0.72 J/m² behind: valence offset +0.95 eV, conduction offset −1.64 eV, dipole +0.49 eV and work of separation 2.31 J/m², with a bare ionisation energy of 6.74 eV for SrZrO₃ and Ti–O nearest across (its joined cell's furthest atom, of O, moved 0.74 Å)", "in the same DFT with SrZrO₃ ending in O₂, Zr₂ at 0.3 Å, O₂ at 0.6 Å, Sr₂O₂ at 2.4 Å and PbTiO₃ ending in PbO, TiO₂ at 2.0 Å, which ranks 1.03 J/m² behind: valence offset +0.98 eV, conduction offset −1.61 eV, dipole −0.33 eV and work of separation 2.01 J/m², with a bare ionisation energy of 6.74 eV for SrZrO₃, a bare ionisation energy of 5.42 eV for PbTiO₃ and O–Zr nearest across (its joined cell's furthest atom, of Pb, moved 0.36 Å)"], "bonding": "shortest distance across 1.91 Å (Ti–O, the film's atom first); contacts within 1.17 times their covalent radii and 0.7 Å of both atoms' shortest: Ti–O 5.9 per nm² at 1.91 Å, O–Sr 23.7 per nm² at 2.58–2.97 Å", "structure": {"cell_A": [[5.782, 0.0, 0.0], [0.0, 5.826, 0.0], [0.0, 0.0, 51.2]], "symbols": "O O Zr Zr O O Sr Sr O O O O Zr Zr O O Sr Sr O O O O Zr Zr O O Sr Sr O O O O Zr Zr O O Sr Sr O O O O Zr Zr O O Sr Sr O O Pb O Ti O O Pb O Ti O O Pb O Ti O O Pb O Ti O O Pb O Ti O O Pb O Ti O O Pb O Ti O O Pb O Ti O O Pb O Ti O O Pb O Ti O O", "substrate_atoms": 50, "positions_from_the_learned_potential_A": [[4.19, 1.31, 6.79], [4.48, 4.22, 6.78], [2.96, 2.94, 7.06], [5.71, 0.02, 7.06], [1.54, 4.45, 7.29], [1.35, 1.54, 7.28], [2.83, 0.13, 8.9], [0.06, 3.05, 8.9], [3.3, 2.83, 9.01], [5.37, 5.74, 9.01], [1.23, 1.67, 10.74], [1.67, 4.58, 10.74], [0.01, 5.81, 11.07], [2.88, 2.9, 11.07], [4.55, 4.15, 11.37], [4.12, 1.24, 11.37], [2.93, 5.65, 13.11], [5.75, 2.74, 13.11], [2.47, 3.02, 13.11], [0.42, 0.11, 13.11], [4.12, 1.24, 14.85], [4.55, 4.15, 14.85], [2.89, 2.91, 15.16], [0.0, 0.0, 15.16], [1.66, 4.59, 15.47], [1.23, 1.67, 15.47], [2.86, 0.18, 17.21], [0.04, 3.09, 17.21], [3.31, 2.81, 17.21], [5.36, 5.72, 17.21], [1.23, 1.67, 18.95], [1.66, 4.59, 18.95], [0.0, 0.0, 19.26], [2.89, 2.91, 19.26], [4.55, 4.15, 19.57], [4.12, 1.24, 19.57], [2.92, 5.64, 21.33], [5.74, 2.73, 21.33], [2.47, 3.03, 21.3], [0.42, 0.12, 21.3], [4.1, 1.22, 23.08], [4.58, 4.14, 23.08], [2.87, 2.91, 23.35], [0.02, 5.82, 23.35], [1.72, 4.65, 23.61], [1.17, 1.73, 23.61], [2.89, 0.17, 25.45], [5.77, 3.08, 25.45], [3.18, 2.8, 25.41], [5.49, 5.71, 25.41], [3.4, 5.82, 44.33], [2.74, 2.92, 44.42], [3.11, 2.92, 42.61], [4.21, 4.41, 42.58], [1.32, 4.33, 42.57], [3.2, 0.04, 40.58], [2.76, 2.91, 40.64], [2.89, 2.92, 38.73], [4.34, 4.38, 38.73], [1.45, 4.38, 38.73], [2.89, 0.01, 36.82], [2.89, 2.92, 36.82], [2.89, 2.92, 34.91], [4.34, 4.38, 34.91], [1.45, 4.38, 34.91], [2.89, 0.01, 33.0], [2.89, 2.92, 33.0], [2.87, 3.13, 31.1], [4.32, 4.28, 31.06], [1.46, 4.31, 31.15], [2.9, 0.39, 29.22], [2.78, 2.76, 29.18], [2.92, 3.15, 27.27], [4.34, 4.29, 27.39], [1.53, 4.33, 27.11], [0.51, 2.91, 44.33], [5.63, 0.01, 44.42], [0.22, 0.0, 42.61], [1.32, 1.5, 42.58], [4.21, 1.42, 42.57], [0.31, 2.95, 40.58], [5.65, 5.82, 40.64], [0.0, 0.01, 38.73], [1.45, 1.46, 38.73], [4.34, 1.46, 38.73], [0.0, 2.92, 36.82], [0.0, 0.01, 36.82], [0.0, 0.01, 34.91], [1.45, 1.46, 34.91], [4.34, 1.46, 34.91], [0.0, 2.92, 33.0], [0.0, 0.01, 33.0], [0.02, 0.21, 31.1], [1.43, 1.4, 31.15], [4.35, 1.37, 31.06], [0.01, 3.31, 29.21], [0.11, 5.67, 29.18], [5.75, 0.24, 27.27], [1.36, 1.42, 27.11], [4.33, 1.38, 27.38]], "relaxed_positions_A": [[4.19, 1.31, 6.79], [4.48, 4.22, 6.78], [2.96, 2.94, 7.06], [5.71, 0.02, 7.06], [1.54, 4.45, 7.29], [1.35, 1.54, 7.28], [2.83, 0.13, 8.9], [0.06, 3.05, 8.9], [3.3, 2.83, 9.01], [5.37, 5.74, 9.01], [1.23, 1.67, 10.74], [1.67, 4.58, 10.74], [0.01, 5.81, 11.07], [2.88, 2.9, 11.07], [4.55, 4.15, 11.37], [4.12, 1.24, 11.37], [2.93, 5.65, 13.11], [5.75, 2.74, 13.11], [2.47, 3.02, 13.11], [0.42, 0.11, 13.11], [4.12, 1.24, 14.85], [4.55, 4.15, 14.85], [2.89, 2.91, 15.16], [0.0, 0.0, 15.16], [1.66, 4.59, 15.47], [1.23, 1.67, 15.47], [2.86, 0.18, 17.21], [0.04, 3.09, 17.21], [3.31, 2.81, 17.21], [5.36, 5.72, 17.21], [1.23, 1.67, 18.95], [1.66, 4.59, 18.95], [0.0, 0.0, 19.26], [2.89, 2.91, 19.26], [4.55, 4.15, 19.57], [4.12, 1.24, 19.57], [2.93, 5.65, 21.32], [5.75, 2.73, 21.32], [2.48, 3.02, 21.31], [0.42, 0.11, 21.31], [4.1, 1.22, 23.09], [4.58, 4.14, 23.09], [2.87, 2.91, 23.35], [0.02, 5.82, 23.35], [1.72, 4.64, 23.62], [1.18, 1.73, 23.62], [2.9, 0.17, 25.45], [5.78, 3.08, 25.45], [3.18, 2.81, 25.41], [5.49, 5.72, 25.41], [3.4, 5.82, 44.34], [2.74, 2.91, 44.43], [3.11, 2.91, 42.62], [4.21, 4.4, 42.59], [1.32, 4.33, 42.58], [3.2, 0.03, 40.59], [2.76, 2.9, 40.65], [2.89, 2.92, 38.75], [4.34, 4.37, 38.75], [1.45, 4.37, 38.75], [2.89, 0.0, 36.84], [2.89, 2.92, 36.84], [2.89, 2.92, 34.93], [4.34, 4.37, 34.93], [1.45, 4.37, 34.93], [2.89, 0.0, 33.02], [2.89, 2.92, 33.02], [2.87, 3.12, 31.11], [4.32, 4.28, 31.07], [1.46, 4.31, 31.16], [2.9, 0.38, 29.22], [2.78, 2.76, 29.2], [2.92, 3.14, 27.28], [4.34, 4.29, 27.4], [1.52, 4.33, 27.12], [0.51, 2.9, 44.34], [5.63, 0.0, 44.43], [0.22, 0.0, 42.62], [1.32, 1.49, 42.59], [4.21, 1.41, 42.58], [0.31, 2.95, 40.59], [5.65, 5.82, 40.65], [0.0, 0.0, 38.75], [1.45, 1.46, 38.75], [4.34, 1.46, 38.75], [0.0, 2.92, 36.84], [0.0, 0.0, 36.84], [0.0, 0.0, 34.93], [1.45, 1.46, 34.93], [4.34, 1.46, 34.93], [0.0, 2.92, 33.02], [0.0, 0.0, 33.02], [0.02, 0.21, 31.11], [1.43, 1.39, 31.16], [4.35, 1.36, 31.07], [0.0, 3.3, 29.22], [0.11, 5.68, 29.2], [5.76, 0.23, 27.28], [1.37, 1.42, 27.12], [4.33, 1.38, 27.4]], "largest_force_eV_per_A": 0.028}, "notes_on_the_results": {"warnings": ["In the slab of PbTiO₃, the elements' potentials have shifted from the bulk's by amounts that differ by 0.27 eV, and their mean places its edges."]}, "run_times": ["structure search with the learned potential PET-MAD and D3 (100 atoms): 195 s on 16 vCPUs (Intel Xeon).", "r²SCAN+rVV10 potentials and edges of a bulk crystal in our DFT code, 2 runs (5 to 20 atoms): 7 s each on 16 vCPUs (AMD EPYC).", "HSE06 band edges of a bulk crystal in our DFT code (20 atoms): 8 s on 60 vCPUs (AMD EPYC).", "HSE06 band edges of a bulk crystal in our DFT code (5 atoms): 5 s on 16 vCPUs (AMD EPYC).", "r²SCAN+rVV10 relaxation of a slab in our DFT code, 7 runs (50 to 100 atoms): 63 to 358 s each on 16 vCPUs (AMD EPYC, Intel Xeon).", "r²SCAN+rVV10 single point of a slab in our DFT code, 7 runs (50 to 100 atoms): 19 to 158 s each on 16 vCPUs (AMD EPYC, Intel Xeon)."]}